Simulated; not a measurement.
{"material": "P-6m2 MoC(10-11) on P-3m1 MgO₂H₂(0001)", "family": "metals on semiconductors and insulators", "design": {"substrate": "MgO2H2", "film": "MoC", "fit": 1}, "method": "One abrupt interface between two stoichiometric slabs in vacuum, at 0 K, with the film strained to the substrate. Indices are on the axes of each space group's standard setting. Each crystal was relaxed beforehand in r²SCAN+rVV10 in VASP. The learned potential PET-MAD ranked its faces and endings, and with D3 chose the arrangement, and but for magnetic metals and some other magnets set the film's thinning and inner displacements and each slab's far face, which DFT holds as they are. r²SCAN+rVV10 in our DFT code (PAW, 480 eV, dipole correction) relaxed up to 6 Å on each side of the interface, and the same atoms of each slab alone, for up to three pairs of endings. The values are those of the pair with the highest work of separation less the cost of its two cuts, which is the potential's less what the bare slabs gain in DFT. Band edges are those of the unstrained bulk crystals in HSE06, plus any spin–orbit shift from r²SCAN in VASP, lined up by the atoms' potentials in each slab's middle, and followed to the interface along any field there.", "check_against_measurements": {"summary": "The barriers were compared with published measurements on 249 pairs, whatever face was measured and with a pair's two barriers related by its measured gap, and were 0.45 eV off for electrons and 0.53 for holes (root mean square), with the largest misses on wide gaps. Their differences between two substrates under one metal beat predicting none, though for electrons only narrowly without the gaps of over 5 eV, but those between two metals on one substrate didn't: they were 0.44 eV off against 0.38, though 70% of those measured at 0.2 eV or more had the right sign. The works were compared with those of 62 pairs, mostly from liquid drops on ceramics or glass and then raised by 28% (the median by which the solid metals' calculated surface energies exceed their liquids' measured surface tensions), and were 0.76 J/m² too high on average, most of all on nitrides, SiC and diamond, and their differences were worse than predicting none (1.04 against 0.54 J/m²). The dipole is unchecked. Where two metals' barriers were calculated to differ by 0.65 eV or more, the measured difference was typically a third of that, so a ranking of metals is the calculation's, and may not hold in real contacts. The 25 electron barriers that were calculated at 0.6 eV or less, with 1.5 eV or more for holes, were 0.5 eV too low on average. About a fifth of the library was added after this comparison: most of its magnets, ordered alloys and semimetals, every crystal of over 24 atoms, and those with Pr, Nd or a noble gas. Eleven electron barriers with those metals, seven of them Cr's, were then 0.77 eV off, or 0.43 without Cr on BN, which was 2.2 eV too low. Three more were stopped unfinished.", "properties": {"electron barrier": {"bar": "missed, with an error in a change of substrate of 0.63 eV, against a bar of 0.40 and 1.31 for predicting no change", "least_change_taken_as_resolved": "0.65 eV"}, "hole barrier": {"bar": "missed, with an error in a change of substrate of 0.80 eV, against a bar of 0.40 and 1.71 for predicting no change", "least_change_taken_as_resolved": "0.8 eV"}}, "failed": {"a barrier's change between two metals on one substrate": "an error of 0.44 eV, against a bar of 0.40 and 0.38 for predicting no change", "work of separation": "an error in a change of 1.04 J/m², against a bar of 0.45 and 0.54 for predicting no change"}}, "known_limit": "Against measurements of liquid metals on crystals with a gap, this method's works of separation did worse than predicting no change. They are those of ideal, clean faces, and can be many times the measured ones, above all on diamond, SiC and nitrides.", "warnings": ["Nothing tests how far the two crystals would react in time, or whether this interface could be grown. Other faces, endings or oxygen contents can give very different values."], "substrate": {"formula": "MgO2H2", "space_group": "P-3m1", "lattice_lengths_A": [3.12, 3.12, 4.574], "face": "(0001)", "cells_in_the_ending": 1, "outer_planes_before_relaxing": "H, O at 1.0 Å, Mg at 2.0 Å", "on_the_relaxed_bare_face": "each element's outermost atom lies at a depth of 0.0 Å for H, 1.0 Å for O and 2.0 Å for Mg", "hse06_gap_eV": 6.54, "r2scan_rvv10_gap_without_spin_orbit_coupling_eV": 5.34, "spin_orbit_coupling_included": false, "bare_ionisation_energy_eV": 5.52, "bare_electron_affinity_eV": -1.03}, "film": {"formula": "MoC", "space_group": "P-6m2", "lattice_lengths_A": [2.909, 2.909, 2.82], "face": "(10-11)", "cells_in_the_ending": 1, "outer_planes_before_relaxing": "Mo, C at 0.3 Å, Mo at 1.9 Å, C at 2.2 Å", "on_the_relaxed_bare_face": "each element's outermost atom lies at a depth of 0.0 Å for Mo and 0.2 Å for C", "note": "The lattice lengths are the unstrained crystal's, and the bare levels the strained film's.", "bare_work_function_eV": 4.03}, "fit": "6 cells of MoC(10-11) on 8 of MgO₂H₂(0001), with [1-543] along [5-4-10], in 67.4 Å² and 244 atoms; the film is strained by +2.8% and −0.6% in the plane and −0.9% along its normal", "values": {"electron_barrier_eV": 2.02, "hole_barrier_eV": 4.52, "work_of_separation_J_per_m2": 0.73, "shortest_distance_across_A": 2.0, "interface_dipole_eV": 3.03}, "standard_errors": {}, "definitions": {"electron_barrier_eV": "The substrate's conduction edge less the Fermi level.", "hole_barrier_eV": "The Fermi level less the substrate's valence edge.", "work_of_separation_J_per_m2": "The energy to part the interface into two relaxed slabs, with the film still strained.", "shortest_distance_across_A": "The shortest distance between an atom of the substrate and one of the film.", "interface_dipole_eV": "How far joining raises the film's levels against the substrate's, from where a common vacuum level puts them."}, "search": ["the learned potential PET-MAD, with D3's dispersion, relaxed 32 placings, and has a work of separation of 0.89 J/m² for this one", "MgO₂H₂ ends, before relaxing and in one cell of its face, in H, O at 1.0 Å, Mg at 2.0 Å", "MoC ends, before relaxing and in one cell of its face, in Mo, C at 0.3 Å, Mo at 1.9 Å, C at 2.2 Å"], "other_endings": [], "bonding": "shortest distance across 2.00 Å (C–H, the film's atom first); contacts within 1.17 times their covalent radii and 0.7 Å of both atoms' shortest: Mo–O 4.4 per nm² at 2.47–2.57 Å", "structure": {"cell_A": [[-1.56, 8.105, 0.0], [-7.799, -2.702, 0.0], [0.0, 0.0, 44.8]], "symbols": "H O Mg O H H O Mg O H H O Mg O H H O Mg O H H O Mg O H H O Mg O H H O Mg O H H O Mg O H H O Mg O H H O Mg O H H O Mg O H H O Mg O H H O Mg O H H O Mg O H H O Mg O H H O Mg O H H O Mg O H H O Mg O H H O Mg O H H O Mg O H H O Mg O H H O Mg O H H O Mg O H H O Mg O H H O Mg O H H O Mg O H H O Mg O H H O Mg O H H O Mg O H H O Mg O H H O Mg O H H O Mg O H C Mo C Mo C Mo C Mo C Mo C Mo C Mo C Mo C Mo C Mo C Mo C Mo C Mo C Mo C Mo C Mo C Mo C Mo C Mo C Mo C Mo C Mo C Mo C Mo C Mo C Mo C Mo C Mo C Mo C Mo C Mo C Mo C Mo C Mo C Mo C Mo C Mo C Mo C Mo C Mo C Mo C Mo", "substrate_atoms": 160, "positions_from_the_learned_potential_A": [[-4.67, 0.89, 7.09], [-4.67, 0.9, 8.05], [-6.23, -0.0, 9.07], [-6.23, 1.8, 10.12], [-6.24, 1.8, 11.08], [-4.68, 0.9, 11.7], [-4.68, 0.9, 12.66], [-6.24, 0.0, 13.7], [-6.24, 1.8, 14.74], [-6.24, 1.8, 15.7], [-4.68, 0.9, 16.27], [-4.68, 0.9, 17.24], [-6.24, 0.0, 18.28], [-6.24, 1.8, 19.31], [-6.22, 1.8, 20.27], [-4.6, 0.93, 20.93], [-4.65, 0.92, 21.89], [-6.23, 0.01, 22.9], [-6.31, 1.81, 23.86], [-6.46, 1.75, 24.83], [-6.23, 3.59, 7.09], [-6.23, 3.6, 8.05], [-7.79, 2.7, 9.07], [-7.79, 4.5, 10.12], [-7.8, 4.5, 11.08], [-6.24, 3.6, 11.7], [-6.24, 3.6, 12.66], [-7.8, 2.7, 13.7], [-7.8, 4.5, 14.74], [-7.8, 4.5, 15.7], [-6.24, 3.6, 16.27], [-6.24, 3.6, 17.24], [-7.8, 2.7, 18.28], [-7.8, 4.5, 19.31], [-7.78, 4.5, 20.27], [-6.16, 3.64, 20.88], [-6.22, 3.64, 21.84], [-7.77, 2.74, 22.79], [-7.85, 4.54, 23.92], [-8.06, 4.15, 24.79], [-1.55, 0.89, 7.09], [-1.55, 0.9, 8.05], [-3.12, -0.0, 9.07], [-3.11, 1.8, 10.12], [-3.12, 1.8, 11.08], [-1.56, 0.9, 11.7], [-1.56, 0.9, 12.66], [-3.12, 0.0, 13.7], [-3.12, 1.8, 14.74], [-3.12, 1.8, 15.7], [-1.56, 0.9, 16.27], [-1.56, 0.9, 17.24], [-3.12, 0.0, 18.28], [-3.12, 1.8, 19.31], [-3.14, 1.89, 20.27], [-1.74, 0.77, 20.95], [-1.6, 0.85, 21.9], [-3.13, 0.01, 23.02], [-3.14, 1.83, 24.05], [-2.96, 2.48, 24.76], [-3.11, 3.59, 7.09], [-3.11, 3.6, 8.05], [-4.68, 2.7, 9.07], [-4.67, 4.5, 10.12], [-4.68, 4.5, 11.08], [-3.12, 3.6, 11.7], [-3.12, 3.6, 12.66], [-4.68, 2.7, 13.7], [-4.68, 4.5, 14.74], [-4.68, 4.5, 15.7], [-3.12, 3.6, 16.27], [-3.12, 3.6, 17.24], [-4.68, 2.7, 18.28], [-4.68, 4.5, 19.31], [-4.72, 4.62, 20.26], [-3.2, 3.69, 20.92], [-3.13, 3.6, 21.88], [-4.71, 2.7, 22.95], [-4.69, 4.48, 23.95], [-4.62, 4.9, 24.83], [-4.67, 6.29, 7.09], [-4.67, 6.3, 8.05], [-6.23, 5.4, 9.07], [-4.67, -0.91, 10.12], [-4.68, -0.9, 11.08], [-4.68, 6.3, 11.7], [-4.68, 6.3, 12.66], [-6.24, 5.4, 13.7], [-4.68, -0.9, 14.74], [-4.68, -0.9, 15.7], [-4.68, 6.3, 16.27], [-4.68, 6.3, 17.24], [-6.24, 5.4, 18.28], [-4.68, -0.9, 19.31], [-4.7, -0.88, 20.27], [-4.63, 6.46, 20.97], [-4.64, 6.34, 21.93], [-6.23, 5.42, 22.93], [-4.7, -0.9, 23.9], [-4.8, -0.75, 24.86], [-6.23, -1.81, 7.09], [-6.23, -1.81, 8.05], [-9.35, 5.4, 9.07], [-7.79, -0.91, 10.12], [-7.8, -0.9, 11.08], [-6.24, -1.8, 11.7], [-6.24, -1.8, 12.66], [0.0, 0.0, 13.7], [-7.8, -0.9, 14.74], [-7.8, -0.9, 15.7], [-6.24, -1.8, 16.27], [-6.24, -1.8, 17.24], [0.0, 0.0, 18.28], [-7.8, -0.9, 19.31], [-7.88, -0.98, 20.27], [-6.25, -1.76, 20.9], [-6.25, -1.78, 21.86], [-7.78, -2.69, 22.81], [-7.94, -0.87, 24.03], [-0.68, 1.34, 24.7], [-7.79, 0.89, 7.09], [-7.79, 0.9, 8.05], [-1.56, 2.7, 9.07], [-1.55, 4.5, 10.12], [-1.56, 4.5, 11.08], [-7.8, 0.9, 11.7], [-7.8, 0.9, 12.66], [-1.56, 2.7, 13.7], [-1.56, 4.5, 14.74], [-1.56, 4.5, 15.7], [-7.8, 0.9, 16.27], [-7.8, 0.9, 17.24], [-1.56, 2.7, 18.28], [-1.56, 4.5, 19.31], [-1.52, 4.42, 20.27], [-7.75, 0.8, 20.88], [-7.82, 0.87, 21.84], [-1.6, 2.67, 22.8], [-1.46, 4.48, 24.05], [-8.52, 1.27, 24.43], [-1.55, 6.29, 7.09], [-1.55, 6.3, 8.05], [-3.12, 5.4, 9.07], [-3.11, 7.2, 10.12], [-3.12, 7.2, 11.08], [-1.56, 6.3, 11.7], [-1.56, 6.3, 12.66], [-3.12, 5.4, 13.7], [-3.12, 7.2, 14.74], [-3.12, 7.2, 15.7], [-1.56, 6.3, 16.27], [-1.56, 6.3, 17.24], [-3.12, 5.4, 18.28], [-3.12, 7.2, 19.31], [-3.04, 7.14, 20.27], [-1.57, 6.19, 20.89], [-1.58, 6.28, 21.84], [-3.13, 5.37, 22.92], [-3.0, 7.09, 24.09], [-2.19, 6.93, 24.63], [-7.5, -2.09, 37.71], [-1.8, 0.75, 37.46], [-2.87, 7.37, 35.91], [-7.4, -2.02, 35.64], [-0.9, 1.49, 34.07], [-2.8, 7.43, 33.76], [-2.52, 0.14, 32.22], [-0.81, 1.56, 31.91], [-0.27, 0.12, 30.37], [-2.44, 0.2, 30.07], [-7.63, -0.34, 28.52], [-0.21, 0.17, 28.19], [-1.47, 1.01, 26.66], [-3.68, 1.04, 26.45], [-3.6, -0.74, 37.71], [-5.7, -0.6, 37.46], [-6.77, 6.02, 35.91], [-3.5, -0.66, 35.64], [-4.8, 0.14, 34.07], [-6.7, 6.08, 33.76], [-6.42, -1.21, 32.22], [-4.71, 0.21, 31.91], [-4.17, -1.23, 30.37], [-6.35, -1.15, 30.07], [-3.73, 1.01, 28.51], [-4.1, -1.18, 28.19], [-5.39, -0.37, 26.66], [-7.57, -0.3, 26.45], [-7.24, 3.76, 37.71], [-1.54, 6.6, 37.46], [-1.05, 5.12, 35.91], [-7.14, 3.84, 35.64], [-8.44, 4.64, 34.07], [-8.78, 2.47, 33.76], [-2.26, 5.99, 32.22], [-8.35, 4.71, 31.91], [-7.81, 3.28, 30.36], [-2.18, 6.06, 30.07], [-7.38, 5.51, 28.5], [-7.76, 3.31, 28.18], [-9.05, 4.14, 26.63], [-3.48, 6.93, 26.44], [-3.34, 5.11, 37.71], [-5.44, 5.25, 37.46], [-4.95, 3.77, 35.91], [-3.24, 5.19, 35.64], [-4.54, 5.99, 34.07], [-4.88, 3.82, 33.76], [-6.16, 4.64, 32.22], [-4.45, 6.06, 31.91], [-3.91, 4.62, 30.37], [-6.09, 4.7, 30.07], [-3.47, 6.87, 28.53], [-3.84, 4.68, 28.19], [-5.14, 5.5, 26.66], [-7.33, 5.55, 26.46], [-5.42, 1.51, 37.71], [-7.52, 1.65, 37.46], [-7.03, 0.17, 35.91], [-5.32, 1.59, 35.64], [-6.62, 2.39, 34.07], [-6.96, 0.22, 33.76], [-8.24, 1.04, 32.22], [-6.53, 2.46, 31.91], [-5.99, 1.02, 30.36], [-8.16, 1.1, 30.07], [-5.56, 3.26, 28.5], [-5.93, 1.07, 28.19], [-7.22, 1.88, 26.65], [-1.64, 4.65, 26.42], [-1.52, 2.86, 37.71], [-3.62, 3.0, 37.46], [-3.13, 1.52, 35.91], [-1.42, 2.94, 35.64], [-2.72, 3.74, 34.07], [-3.06, 1.57, 33.76], [-4.34, 2.39, 32.22], [-2.63, 3.81, 31.91], [-2.09, 2.37, 30.37], [-4.26, 2.45, 30.07], [-1.65, 4.62, 28.53], [-2.02, 2.43, 28.19], [-3.31, 3.24, 26.66], [-5.51, 3.3, 26.46]], "relaxed_positions_A": [[-4.67, 0.89, 7.09], [-4.67, 0.9, 8.05], [-6.23, -0.0, 9.07], [-6.23, 1.8, 10.12], [-6.24, 1.8, 11.08], [-4.68, 0.9, 11.7], [-4.68, 0.9, 12.66], [-6.24, 0.0, 13.7], [-6.24, 1.8, 14.74], [-6.24, 1.8, 15.7], [-4.68, 0.9, 16.27], [-4.68, 0.9, 17.24], [-6.24, 0.0, 18.28], [-6.24, 1.8, 19.31], [-6.2, 1.8, 20.27], [-4.58, 0.9, 20.91], [-4.65, 0.9, 21.86], [-6.23, -0.01, 22.9], [-6.29, 1.79, 23.85], [-6.45, 1.74, 24.81], [-6.23, 3.59, 7.09], [-6.23, 3.6, 8.05], [-7.79, 2.7, 9.07], [-7.79, 4.5, 10.12], [-7.8, 4.5, 11.08], [-6.24, 3.6, 11.7], [-6.24, 3.6, 12.66], [-7.8, 2.7, 13.7], [-7.8, 4.5, 14.74], [-7.8, 4.5, 15.7], [-6.24, 3.6, 16.27], [-6.24, 3.6, 17.24], [-7.8, 2.7, 18.28], [-7.8, 4.5, 19.31], [-7.79, 4.5, 20.27], [-6.18, 3.62, 20.84], [-6.23, 3.62, 21.8], [-7.78, 2.71, 22.8], [-7.84, 4.51, 23.87], [-8.01, 4.15, 24.76], [-1.55, 0.89, 7.09], [-1.55, 0.9, 8.05], [-3.12, -0.0, 9.07], [-3.11, 1.8, 10.12], [-3.12, 1.8, 11.08], [-1.56, 0.9, 11.7], [-1.56, 0.9, 12.66], [-3.12, 0.0, 13.7], [-3.12, 1.8, 14.74], [-3.12, 1.8, 15.7], [-1.56, 0.9, 16.27], [-1.56, 0.9, 17.24], [-3.12, 0.0, 18.28], [-3.12, 1.8, 19.31], [-3.14, 1.91, 20.27], [-1.75, 0.76, 20.92], [-1.59, 0.85, 21.86], [-3.12, -0.0, 23.02], [-3.13, 1.85, 23.97], [-3.0, 2.45, 24.74], [-3.11, 3.59, 7.09], [-3.11, 3.6, 8.05], [-4.68, 2.7, 9.07], [-4.67, 4.5, 10.12], [-4.68, 4.5, 11.08], [-3.12, 3.6, 11.7], [-3.12, 3.6, 12.66], [-4.68, 2.7, 13.7], [-4.68, 4.5, 14.74], [-4.68, 4.5, 15.7], [-3.12, 3.6, 16.27], [-3.12, 3.6, 17.24], [-4.68, 2.7, 18.28], [-4.68, 4.5, 19.31], [-4.72, 4.62, 20.27], [-3.2, 3.72, 20.87], [-3.13, 3.6, 21.83], [-4.71, 2.7, 22.92], [-4.68, 4.49, 23.91], [-4.66, 4.86, 24.81], [-4.67, 6.29, 7.09], [-4.67, 6.3, 8.05], [-6.23, 5.4, 9.07], [-4.67, -0.91, 10.12], [-4.68, -0.9, 11.08], [-4.68, 6.3, 11.7], [-4.68, 6.3, 12.66], [-6.24, 5.4, 13.7], [-4.68, -0.9, 14.74], [-4.68, -0.9, 15.7], [-4.68, 6.3, 16.27], [-4.68, 6.3, 17.24], [-6.24, 5.4, 18.28], [-4.68, -0.9, 19.31], [-4.69, -0.9, 20.27], [-4.61, 6.46, 20.94], [-4.64, 6.33, 21.89], [-6.23, 5.4, 22.91], [-4.69, -0.91, 23.89], [-4.79, -0.77, 24.86], [-6.23, -1.81, 7.09], [-6.23, -1.81, 8.05], [-9.35, 5.4, 9.07], [-7.79, -0.91, 10.12], [-7.8, -0.9, 11.08], [-6.24, -1.8, 11.7], [-6.24, -1.8, 12.66], [0.0, 0.0, 13.7], [-7.8, -0.9, 14.74], [-7.8, -0.9, 15.7], [-6.24, -1.8, 16.27], [-6.24, -1.8, 17.24], [0.0, 0.0, 18.28], [-7.8, -0.9, 19.31], [-7.9, -0.98, 20.27], [-6.26, -1.75, 20.87], [-6.25, -1.79, 21.84], [-7.78, -2.71, 22.79], [-7.93, -0.9, 24.01], [-0.69, 1.33, 24.67], [-7.79, 0.89, 7.09], [-7.79, 0.9, 8.05], [-1.56, 2.7, 9.07], [-1.55, 4.5, 10.12], [-1.56, 4.5, 11.08], [-7.8, 0.9, 11.7], [-7.8, 0.9, 12.66], [-1.56, 2.7, 13.7], [-1.56, 4.5, 14.74], [-1.56, 4.5, 15.7], [-7.8, 0.9, 16.27], [-7.8, 0.9, 17.24], [-1.56, 2.7, 18.28], [-1.56, 4.5, 19.31], [-1.5, 4.39, 20.27], [-7.71, 0.78, 20.85], [-7.81, 0.85, 21.81], [-1.6, 2.67, 22.77], [-1.47, 4.47, 23.99], [-8.64, 1.21, 24.5], [-1.55, 6.29, 7.09], [-1.55, 6.3, 8.05], [-3.12, 5.4, 9.07], [-3.11, 7.2, 10.12], [-3.12, 7.2, 11.08], [-1.56, 6.3, 11.7], [-1.56, 6.3, 12.66], [-3.12, 5.4, 13.7], [-3.12, 7.2, 14.74], [-3.12, 7.2, 15.7], [-1.56, 6.3, 16.27], [-1.56, 6.3, 17.24], [-3.12, 5.4, 18.28], [-3.12, 7.2, 19.31], [-3.01, 7.14, 20.27], [-1.56, 6.15, 20.86], [-1.58, 6.26, 21.81], [-3.12, 5.36, 22.91], [-3.0, 7.1, 24.05], [-2.21, 6.97, 24.62], [-7.49, -2.07, 37.8], [-1.79, 0.78, 37.55], [-2.85, 7.4, 36.01], [-7.38, -1.99, 35.73], [-0.88, 1.52, 34.16], [-2.79, 7.46, 33.85], [-2.51, 0.17, 32.31], [-0.79, 1.59, 32.0], [-0.28, 0.14, 30.43], [-2.45, 0.22, 30.14], [-7.64, -0.32, 28.55], [-0.23, 0.19, 28.25], [-1.5, 1.01, 26.72], [-3.69, 1.08, 26.5], [-3.59, -0.71, 37.8], [-5.69, -0.57, 37.55], [-6.75, 6.05, 36.01], [-3.48, -0.64, 35.73], [-4.78, 0.17, 34.16], [-6.69, 6.1, 33.85], [-6.41, -1.18, 32.31], [-4.69, 0.24, 32.0], [-4.18, -1.21, 30.44], [-6.36, -1.14, 30.14], [-3.74, 1.03, 28.56], [-4.11, -1.16, 28.27], [-5.39, -0.36, 26.72], [-7.56, -0.28, 26.48], [-7.23, 3.79, 37.8], [-1.53, 6.63, 37.55], [-1.03, 5.15, 36.01], [-7.12, 3.87, 35.73], [-8.42, 4.67, 34.16], [-8.77, 2.5, 33.85], [-2.25, 6.02, 32.31], [-8.33, 4.74, 32.0], [-7.82, 3.29, 30.44], [-2.2, 6.07, 30.14], [-7.38, 5.52, 28.55], [-7.77, 3.33, 28.26], [-9.06, 4.14, 26.69], [-3.47, 6.96, 26.47], [-3.33, 5.14, 37.8], [-5.43, 5.28, 37.55], [-4.93, 3.8, 36.01], [-3.22, 5.22, 35.73], [-4.52, 6.02, 34.16], [-4.87, 3.85, 33.85], [-6.15, 4.67, 32.31], [-4.43, 6.09, 32.0], [-3.92, 4.64, 30.44], [-6.1, 4.72, 30.14], [-3.48, 6.88, 28.56], [-3.85, 4.69, 28.27], [-5.14, 5.5, 26.71], [-7.31, 5.57, 26.51], [-5.41, 1.54, 37.8], [-7.51, 1.68, 37.55], [-7.01, 0.2, 36.01], [-5.3, 1.62, 35.73], [-6.6, 2.42, 34.16], [-6.95, 0.25, 33.85], [-8.23, 1.07, 32.31], [-6.51, 2.49, 32.0], [-5.99, 1.04, 30.44], [-8.18, 1.12, 30.14], [-5.56, 3.27, 28.56], [-5.94, 1.08, 28.27], [-7.23, 1.88, 26.71], [-1.62, 4.68, 26.46], [-1.51, 2.89, 37.8], [-3.61, 3.03, 37.55], [-3.11, 1.55, 36.01], [-1.4, 2.97, 35.73], [-2.7, 3.77, 34.16], [-3.05, 1.6, 33.85], [-4.33, 2.42, 32.31], [-2.61, 3.84, 32.0], [-2.09, 2.39, 30.44], [-4.27, 2.47, 30.14], [-1.66, 4.63, 28.55], [-2.03, 2.45, 28.26], [-3.31, 3.26, 26.71], [-5.5, 3.32, 26.51]], "largest_force_eV_per_A": 0.048}, "run_times": ["structure search with the learned potential PET-MAD and D3 (244 atoms): 594 s on 16 vCPUs (AMD EPYC).", "r²SCAN+rVV10 potentials and edges of a bulk crystal in our DFT code (5 atoms): 3 s on 16 vCPUs (AMD EPYC).", "HSE06 band edges of a bulk crystal in our DFT code (5 atoms): 7 s on 16 vCPUs (AMD EPYC).", "r²SCAN+rVV10 relaxation of a slab in our DFT code, 3 runs (84 to 244 atoms): 34 to 370 s each on 16 vCPUs (AMD EPYC, Intel Xeon).", "r²SCAN+rVV10 single point of a slab in our DFT code, 3 runs (84 to 244 atoms): 60 to 421 s each on 16 vCPUs (Intel Xeon)."]}